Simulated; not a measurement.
{"formula": "ScNb6Sn5", "space_group": "R-3m", "property": "plasma frequency and Fermi velocity", "method": {"name": "r²SCAN", "program": "The DFT code and BoltzTraP2 26.3.1", "known_error": "In our tests on 28 metals, its plasma frequencies missed the measured ones by 13% in the median and were mostly too high, most of all in the magnets Fe and FeSn, at 1.7 and 2.6 times the measured."}, "notes": ["BoltzTraP2 interpolated the bands from 2475 irreducible k-points. The sums over the Fermi surface are at 300 K, without spin–orbit coupling. The plasma frequency is Drude's, unscreened. All electrons are taken to have one mean free path λ, which isn't calculated. Correlations that make electrons heavier are left out."], "values": {"plasma_frequency_eV": 1.75, "rms_fermi_velocity_1e5_m_per_s": 2.53, "resistivity_times_mean_free_path_1e-16_ohm_m2": 45.9, "lowest_plasma_frequency_eV": 1.03, "highest_plasma_frequency_eV": 2.01, "resistivity_times_mean_free_path_along_best_axis_1e-16_ohm_m2": 36.5, "resistivity_times_mean_free_path_along_worst_axis_1e-16_ohm_m2": 94.3}, "structure": {"cell": {"a": 5.787, "c": 51.2}, "sites": [["Sc", "6c", 0, 0, 0.0899], ["Nb", "18h", 0.1617, 0.8383, 0.4739], ["Nb", "18h", 0.1663, 0.8337, 0.2863], ["Sn", "6c", 0, 0, 0.0314], ["Sn", "6c", 0, 0, 0.1464], ["Sn", "6c", 0, 0, 0.2397], ["Sn", "6c", 0, 0, 0.3333], ["Sn", "6c", 0, 0, 0.4264]], "relaxed_in": "r²SCAN", "starting_structure": "a guess, made by putting other elements into another crystal's structure, and relaxing or resizing it with learned potentials"}, "ground_state": {"method": "r²SCAN", "program": "dft", "energy_above_hull_meV_per_atom": 0, "magnetic_order": "none"}, "notes_on_the_results": {"notes": ["The plasma frequency is 2.01 eV in the ab plane and 1.03 along c, with a root mean square of 1.75. On their own k-mesh, these sums have 0.38 states per eV and atom at the Fermi level.", "The resistivity times λ is 36.5 × 10⁻¹⁶ Ω m² in the ab plane and 94.3 along c, with a harmonic mean of 45.9."]}, "run_times": {"this_property": ["r²SCAN single point with band energies, 14 runs (24 atoms, 98 k-points): from 20 s (bands at 21 k-points) to 4.2 min (bands at 825 k-points) on 16 vCPUs, summing to 32 min.", "BoltzTraP2, band interpolation and Boltzmann transport, 6 runs (24 atoms, 11 bands): from 4 s (21 irreducible k-points) to 58 s (2,475 irreducible k-points) on 4 vCPUs (AMD EPYC), summing to 85 s.", "Together these used 8.7 vCPU-hours."]}}